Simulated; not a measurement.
{"material": "amorphous La₆₀Si₄₀ oxide", "family": "silicate, aluminate and oxynitride glasses", "design": {"Al": 0, "Mg": 0, "Sr": 0, "La": 60, "Y": 0, "Sc": 0, "Ta": 0, "Ti": 0, "nitrogen": 0}, "nominal_atomic_percent": {"La": 22.22, "Si": 14.81, "O": 62.96}, "method": "One small cell of this glass, which a learned potential quenched from the melt. r²SCAN in the DFT code relaxed the atoms without spin, in a cell whose volume the potential had set, and HSE06 was run on the result. A gap lies between a cell's highest filled and lowest empty levels at Γ, so tail and defect states count. The formation energy is from the elements' crystals and O₂ and N₂ molecules, with no correction. The quench is many orders of magnitude faster than any real melt's, and the glass has no hydrogen or pores, so a deposited film may be denser or lighter. This composition may crystallise or unmix when it is really melted.", "check_against_measurements": "None of these values has been checked against measurements.", "atoms_in_the_cell": {"La": 18, "O": 51, "Si": 12}, "shows_crystalline_order": false, "formation_energy_ev_per_atom": -3.426, "r2scan_gap_ev": 3.896, "hse06_gap_ev": 5.161, "relaxation": {"converged": true, "steps": 7, "energy_change_ev": -0.137, "largest_force_left_ev_per_angstrom": 0.046}, "structure_from_the_learned_potential": {"cubic_cell_side_angstrom": 10.687, "positions_angstrom": {"La": [[4.912, 5.036, 9.355], [4.489, 5.229, 2.645], [7.547, 2.416, 7.925], [8.378, 4.663, 10.654], [5.704, 8.552, 0.644], [7.668, 3.736, 3.549], [5.85, 9.537, 4.569], [9.835, 9.581, 3.396], [0.377, 5.99, 2.789], [9.977, 5.72, 7.316], [10.019, 9.637, 7.56], [10.529, 2.404, 2.049], [5.754, 1.953, 0.911], [1.826, 6.977, 9.845], [4.6, 2.635, 5.458], [0.685, 2.3, 8.237], [2.044, 7.944, 5.721], [2.239, 0.161, 0.046]], "O": [[7.111, 6.252, 9.125], [0.886, 7.598, 7.739], [8.542, 7.778, 7.462], [9.51, 4.608, 1.968], [9.455, 3.845, 8.704], [5.752, 4.878, 4.801], [8.084, 4.804, 6.086], [4.708, 8.218, 2.856], [9.069, 9.1, 10.04], [9.424, 1.319, 3.913], [3.833, 9.975, 8.518], [0.926, 0.038, 8.919], [8.095, 10.165, 5.167], [7.929, 2.663, 1.523], [6.291, 6.718, 6.659], [3.771, 7.327, 8.46], [5.454, 3.087, 2.966], [2.942, 8.477, 0.831], [4.362, 8.749, 6.244], [9.775, 0.219, 1.133], [1.663, 5.123, 0.971], [0.8, 3.832, 6.562], [8.795, 0.877, 9.308], [5.767, 4.127, 7.224], [0.064, 8.07, 1.22], [7.113, 10.528, 0.431], [7.234, 8.66, 2.795], [9.448, 1.246, 6.646], [2.565, 6.904, 3.159], [1.941, 1.154, 2.449], [9.154, 7.189, 3.544], [6.896, 5.883, 2.663], [0.608, 3.77, 3.86], [2.433, 4.632, 9.273], [2.444, 9.485, 3.275], [7.257, 2.013, 5.344], [4.088, 0.581, 4.306], [0.906, 5.944, 5.239], [2.988, 1.681, 7.316], [1.39, 2.598, 10.682], [4.954, 6.401, 0.535], [10.038, 6.568, 9.865], [0.274, 9.25, 5.342], [4.225, 0.08, 1.727], [5.521, 1.118, 7.434], [4.045, 1.409, 9.775], [8.222, 7.204, 0.949], [6.085, 8.607, 8.399], [2.987, 4.22, 4.909], [3.853, 3.736, 0.646], [6.538, 3.419, 9.854]], "Si": [[7.848, 7.165, 2.599], [8.669, 10.65, 10.634], [1.395, 4.345, 5.154], [3.138, 8.233, 2.442], [4.112, 0.935, 8.22], [8.577, 1.045, 5.275], [3.188, 0.297, 2.99], [6.499, 5.164, 6.183], [2.338, 3.937, 0.083], [9.566, 7.764, 0.163], [7.089, 7.348, 7.962], [4.506, 8.632, 7.858]]}}, "structure_relaxed_by_dft": {"cubic_cell_side_angstrom": 10.687, "positions_angstrom": {"La": [[4.89, 5.016, 9.306], [4.444, 5.206, 2.582], [7.541, 2.431, 7.922], [8.335, 4.701, 10.668], [5.698, 8.53, 0.659], [7.664, 3.724, 3.545], [5.856, 9.531, 4.595], [9.82, 9.581, 3.399], [0.371, 5.985, 2.803], [9.962, 5.711, 7.315], [10.016, 9.627, 7.569], [10.517, 2.398, 2.072], [5.786, 1.933, 0.887], [1.846, 6.991, 9.861], [4.568, 2.644, 5.494], [0.642, 2.295, 8.279], [2.052, 7.916, 5.737], [2.224, 0.181, 0.092]], "O": [[7.066, 6.279, 9.107], [0.876, 7.636, 7.735], [8.536, 7.761, 7.433], [9.592, 4.582, 1.893], [9.435, 3.86, 8.717], [5.734, 4.865, 4.776], [8.06, 4.797, 6.089], [4.716, 8.198, 2.855], [9.15, 9.11, 10.026], [9.39, 1.297, 3.918], [3.807, 9.961, 8.468], [0.945, 0.036, 8.933], [8.102, 10.131, 5.181], [7.94, 2.678, 1.505], [6.266, 6.716, 6.627], [3.786, 7.324, 8.434], [5.464, 3.103, 2.912], [2.964, 8.464, 0.86], [4.363, 8.738, 6.219], [9.805, 0.219, 1.148], [1.776, 5.129, 1.073], [0.771, 3.792, 6.584], [8.846, 0.9, 9.332], [5.749, 4.125, 7.198], [0.096, 8.064, 1.23], [7.164, 10.492, 0.436], [7.223, 8.659, 2.797], [9.413, 1.23, 6.651], [2.538, 6.959, 3.207], [2.009, 1.218, 2.481], [9.143, 7.184, 3.551], [6.909, 5.881, 2.607], [0.526, 3.774, 3.89], [2.38, 4.678, 9.308], [2.472, 9.526, 3.286], [7.22, 1.97, 5.326], [4.156, 0.583, 4.303], [0.882, 5.924, 5.282], [2.992, 1.725, 7.33], [1.372, 2.629, 0.007], [4.942, 6.38, 0.519], [10.066, 6.577, 9.874], [0.291, 9.236, 5.336], [4.259, 0.08, 1.729], [5.511, 1.125, 7.456], [4.019, 1.361, 9.78], [8.258, 7.244, 0.961], [6.095, 8.637, 8.333], [2.93, 4.187, 4.889], [3.878, 3.706, 0.589], [6.523, 3.428, 9.833]], "Si": [[7.85, 7.17, 2.599], [8.712, 10.65, 10.638], [1.347, 4.317, 5.176], [3.138, 8.259, 2.475], [4.095, 0.931, 8.217], [8.551, 1.025, 5.281], [3.24, 0.321, 2.995], [6.478, 5.16, 6.158], [2.343, 3.952, 0.105], [9.604, 7.778, 0.165], [7.072, 7.356, 7.922], [4.51, 8.634, 7.831]]}}, "run_times": ["a learned potential's quench at 7 K/ps in LAMMPS, 4 melts to a run, 4 runs (397 to 402 atoms): 2,289 to 2,707 s each on 4 vCPUs (Intel Xeon).", "a learned potential's quench of 6 small cells in LAMMPS (81 atoms): 216 s on 4 vCPUs (AMD EPYC).", "r²SCAN relaxation, 6 runs (81 atoms): 46 to 167 s each on 16 vCPUs (AMD EPYC, Intel Xeon).", "r²SCAN single point, 6 runs (81 atoms): 10 to 16 s each on 16 vCPUs (AMD EPYC, Intel Xeon).", "HSE06 single point, 6 runs (81 atoms): 19 to 30 s each on 16 vCPUs (AMD EPYC, Intel Xeon)."]}